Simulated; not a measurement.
{"formula": "LiSr3PtO6", "space_group": "R-3c", "property": "orbital make-up of the electronic states", "method": {"name": "r²SCAN, with Löwdin's projections of the states", "program": "our DFT code", "known_error": "In our tests on 61 crystals, our DFT code and VASP agreed within 0.05 eV on a centre and 1 point on a share nine times in ten, but another choice of orbitals often changes a share by 10 to 60% of itself, and typically moves a centre by 0.1 eV, or by 0.3 for an early metal's d and 0.7 for a metal's p."}, "notes": ["Our DFT code projects the states on free atoms' orbitals, made orthogonal by Löwdin's method, and our own script averages over energy, so counts and shares are approximate.", "A shell's centre is the mean energy of the middle 80% of its filled states, over all its element's atoms, and its marks are the means around their 10% and 90% points. Its count includes its share of the bonds, so a formally empty shell has one too.", "What a shell has below the lowest energy that is counted, as in the 2s bands of N, O and F, is left out, so its count can be short.", "Energies are from the Fermi level, and states are counted down to −12 eV. A shell may have gaps between its marks, so its centre is a mean and needn't be a level. Weight in a distant band can pull a mark far out, and the centre too.", "Densities of states are of both spins, and are converged to about 5%, except beside narrow peaks and in dips. Those at the Fermi level are averaged over about 0.1 eV, so beside a steep edge they take in its tail.", "The rest of the states lies in shells that aren't named, such as most elements' outer s, or in no orbital, as between the atoms. Most metals' empty p shells aren't projected on, so their neighbours' counts and shares take in part of that weight.", "The empty d shell of Sr is projected on for the shares, and not for the counts.", "The d shell of Sr is wide enough to take in part of the neighbours' states, so its weight at the Fermi level can be too high.", "These states are calculated without spin–orbit coupling, which would split Pt 5d.", "The remaining notes are on the crystal's structure and ground state.", "Without a U, r²SCAN can turn an insulating oxide or halide with moments into a metal.", "The magnetic orders were compared without spin–orbit coupling, which is strong on Pt, and can change which is lowest.", "r²SCAN can give a metal moments that are too large, or that the real one lacks, and can choose the wrong order."], "caution": "The crystal's structure or ground state is in some doubt; see the notes after the results.", "values": {"filled_shells": {"Pt 5d": {"electrons_per_atom": 7.3, "centre_eV": -4.48, "lower_mark_eV": -5.8, "upper_mark_eV": -0.3}, "O 2p": {"electrons_per_atom": 5.1, "centre_eV": -2.37, "lower_mark_eV": -5.3, "upper_mark_eV": -0.8}}, "states_at_the_fermi_level_per_eV_per_atom": 0.5, "mean_states_per_eV_per_atom_in_ranges_from_the_fermi_level": {"−1.5 to 0 eV": 0.72, "−0.3 to 0 eV": 0.6, "0 to 0.3 eV": 0.31, "0 to 1.5 eV": 0.062}, "shares_at_the_fermi_level_percent": {"O 2p": 57, "Pt 5d": 36, "Sr 4d": 4, "the rest": 3}, "states_at_the_fermi_level_per_eV_per_atom_of_its_element": {"Sr 4d": 0.067, "Pt 5d": 1.97, "O 2p": 0.53}}, "structure": {"cell": {"a": 9.626, "c": 11.153}, "sites": [["Li", "6a", 0, 0, 0.25], ["Sr", "18e", 0.36, 0, 0.25], ["Pt", "6b", 0, 0, 0], ["O", "36f", 0.0215, 0.1756, 0.3932]], "relaxed_in": "r²SCAN", "starting_structure": "a guess, made by putting other elements into another crystal's structure, and relaxing or resizing it with learned potentials"}, "ground_state": {"method": "r²SCAN", "program": "our DFT code", "energy_above_hull_meV_per_atom": 0, "magnetic_order": "ferromagnetic"}, "notes_on_the_results": {"notes": ["Within 1.5 eV of the Fermi level the density of states, per eV and atom and averaged over about 0.1 eV, is highest (1.19) at −1.35 eV. It stays above half of that from −2.43 to −0.98 eV, which reaches beyond those 1.5 eV. Within 1.5 eV of the Fermi level it is lowest (0.000) at the upper end of that range.", "The remaining notes are on the crystal's structure and ground state.", "The Pt ions lie on a symmetry axis and, by a rough count from the net moment, may have their d level partly filled. Uniform strains that split it led to no clearly lower state, but no run started from a Jahn–Teller distortion that alternates from ion to ion. So r²SCAN could have missed a gap that needs such a distortion, or an order of the orbitals or charges.", "The ground state's Fermi level lies about 0.3 eV below a gap of about 2.9 eV, with 2 holes between them for every 22 atoms.", "Spin–orbit coupling takes the ground state's largest spin moment from 0.32 to 0.19 μB."]}, "run_times": {"this_property": ["Our DFT code, r²SCAN single point with density of states, 2 runs (22 atoms, 6×6×6 k-mesh, 10×10×10 k-mesh for the density of states, spin-polarised): 96 s each on 16 vCPUs (Intel Xeon).", "Of these, the runs added for the analysis of the shells (methods run: r²SCAN) used 26 vCPU-minutes.", "Of these, the runs added for the analysis of the Fermi level (methods run: r²SCAN) used 26 vCPU-minutes.", "A calculation may also rest on runs that weren't added for it."]}}